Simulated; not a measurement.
{"material": "Pm-3m YAg(110) on F-43m ZnSe(110)", "family": "metals on semiconductors and insulators", "design": {"substrate": "ZnSe", "film": "YAg", "fit": 1}, "method": "One abrupt interface between two stoichiometric slabs in vacuum, at 0 K, with the film strained to the substrate. Indices are on the axes of each space group's standard setting. Each crystal was relaxed beforehand in r²SCAN+rVV10 in VASP. The learned potential PET-MAD ranked its faces and endings, and with D3 chose the arrangement, and but for magnetic metals and some other magnets set the film's thinning and inner displacements and each slab's far face, which DFT holds as they are. r²SCAN+rVV10 in our DFT code (PAW, 480 eV, dipole correction) relaxed up to 6 Å on each side of the interface, and the same atoms of each slab alone, for up to three pairs of endings. The values are those of the pair with the highest work of separation less the cost of its two cuts, which is the potential's less what the bare slabs gain in DFT. Band edges are those of the unstrained bulk crystals in HSE06, plus any spin–orbit shift from r²SCAN in VASP, lined up by the atoms' potentials in each slab's middle, and followed to the interface along any field there.", "check_against_measurements": {"summary": "The barriers were compared with published measurements on 249 pairs, whatever face was measured and with a pair's two barriers related by its measured gap, and were 0.45 eV off for electrons and 0.53 for holes (root mean square), with the largest misses on wide gaps. Their differences between two substrates under one metal beat predicting none, though for electrons only narrowly without the gaps of over 5 eV, but those between two metals on one substrate didn't: they were 0.44 eV off against 0.38, though 70% of those measured at 0.2 eV or more had the right sign. The works were compared with those of 62 pairs, mostly from liquid drops on ceramics or glass and then raised by 28% (the median by which the solid metals' calculated surface energies exceed their liquids' measured surface tensions), and were 0.76 J/m² too high on average, most of all on nitrides, SiC and diamond, and their differences were worse than predicting none (1.04 against 0.54 J/m²). The dipole is unchecked. Where two metals' barriers were calculated to differ by 0.65 eV or more, the measured difference was typically a third of that, so a ranking of metals is the calculation's, and may not hold in real contacts. The 25 electron barriers that were calculated at 0.6 eV or less, with 1.5 eV or more for holes, were 0.5 eV too low on average. About a fifth of the library was added after this comparison: most of its magnets, ordered alloys and semimetals, every crystal of over 24 atoms, and those with Pr, Nd or a noble gas. Eleven electron barriers with those metals, seven of them Cr's, were then 0.77 eV off, or 0.43 without Cr on BN, which was 2.2 eV too low. Three more were stopped unfinished.", "properties": {"electron barrier": {"bar": "missed, with an error in a change of substrate of 0.63 eV, against a bar of 0.40 and 1.31 for predicting no change", "least_change_taken_as_resolved": "0.65 eV"}, "hole barrier": {"bar": "missed, with an error in a change of substrate of 0.80 eV, against a bar of 0.40 and 1.71 for predicting no change", "least_change_taken_as_resolved": "0.8 eV"}}, "failed": {"a barrier's change between two metals on one substrate": "an error of 0.44 eV, against a bar of 0.40 and 0.38 for predicting no change", "work of separation": "an error in a change of 1.04 J/m², against a bar of 0.45 and 0.54 for predicting no change"}}, "known_limit": "Against measurements of liquid metals on crystals with a gap, this method's works of separation did worse than predicting no change. They are those of ideal, clean faces, and can be many times the measured ones, above all on diamond, SiC and nitrides. Our DFT code often warns that a k-mesh, which is shifted off Γ, lacks the crystal's symmetry. For 107 bulk crystals with that warning, the HSE06 gaps were within 0.1 eV of VASP's. Its effect on the slabs is untested.", "warnings": ["Nothing tests how far the two crystals would react in time, or whether this interface could be grown. Other faces, endings or oxygen contents can give very different values."], "caution": "Some of these results are doubtful; see the notes after them.", "substrate": {"formula": "ZnSe", "space_group": "F-43m", "lattice_lengths_A": [5.645, 5.645, 5.645], "face": "(110)", "cells_in_the_ending": 1, "outer_planes_before_relaxing": "ZnSe, ZnSe at 2.0 Å", "on_the_relaxed_bare_face": "each element's outermost atom lies at a depth of 0.0 Å for Se and 0.6 Å for Zn", "hse06_gap_eV": 2.34, "r2scan_rvv10_gap_without_spin_orbit_coupling_eV": 1.87, "spin_orbit_coupling_included": true, "bare_ionisation_energy_eV": 6.18, "bare_electron_affinity_eV": 3.83}, "film": {"formula": "YAg", "space_group": "Pm-3m", "lattice_lengths_A": [3.61, 3.61, 3.61], "face": "(110)", "cells_in_the_ending": 1, "outer_planes_before_relaxing": "YAg, YAg at 2.6 Å", "on_the_relaxed_bare_face": "each element's outermost atom lies at a depth of 0.0 Å for Y and 0.4 Å for Ag", "note": "The lattice lengths are the unstrained crystal's, and the bare levels the strained film's.", "bare_work_function_eV": 3.46}, "fit": "4 cells of YAg(110) on 3 of ZnSe(110), with [001] along [1-1-2], in 67.6 Å² and 100 atoms; the film is strained by −4.2% and −4.2% in the plane and +4.0% along its normal", "values": {"electron_barrier_eV": 0.63, "hole_barrier_eV": 1.72, "work_of_separation_J_per_m2": 1.65, "shortest_distance_across_A": 2.52, "interface_dipole_eV": -1.0}, "standard_errors": {}, "definitions": {"electron_barrier_eV": "The substrate's conduction edge less the Fermi level.", "hole_barrier_eV": "The Fermi level less the substrate's valence edge.", "work_of_separation_J_per_m2": "The energy to part the interface into two relaxed slabs, with the film still strained.", "shortest_distance_across_A": "The shortest distance between an atom of the substrate and one of the film.", "interface_dipole_eV": "How far joining raises the film's levels against the substrate's, from where a common vacuum level puts them."}, "search": ["the learned potential PET-MAD, with D3's dispersion, relaxed 32 placings, and has a work of separation of 1.65 J/m² for this one", "ZnSe ends, before relaxing and in one cell of its face, in ZnSe, ZnSe at 2.0 Å", "YAg ends, before relaxing and in one cell of its face, in YAg, YAg at 2.6 Å"], "other_endings": [], "bonding": "shortest distance across 2.52 Å (Ag–Zn, the film's atom first); contacts within 1.17 times their covalent radii and 0.7 Å of both atoms' shortest: Ag–Zn 4.4 per nm² at 2.52–2.63 Å, Ag–Se 1.5 per nm² at 2.76 Å, Y–Se 10.4 per nm² at 2.82–3.28 Å, Y–Zn 8.9 per nm² at 2.97–3.20 Å", "structure": {"cell_A": [[3.991, 5.645, 0.0], [-7.983, 5.645, 0.0], [0.0, 0.0, 44.8]], "symbols": "Zn Se Zn Se Zn Se Zn Se Zn Se Zn Se Zn Se Zn Se Zn Se Zn Se Zn Se Zn Se Zn Se Zn Se Zn Se Zn Se Zn Se Zn Se Zn Se Zn Se Zn Se Zn Se Zn Se Zn Se Zn Se Zn Se Zn Se Zn Se Zn Se Zn Se Y Ag Y Ag Y Ag Y Ag Y Ag Y Ag Y Ag Y Ag Y Ag Y Ag Y Ag Y Ag Y Ag Y Ag Y Ag Y Ag Y Ag Y Ag Y Ag Y Ag", "substrate_atoms": 60, "positions_from_the_learned_potential_A": [[-2.0, 8.88, 7.4], [-3.99, 4.36, 6.76], [-3.99, 5.63, 8.83], [-2.0, 7.05, 8.93], [-1.99, 8.48, 10.93], [-3.99, 9.9, 10.89], [-3.99, 5.64, 12.9], [-2.0, 7.06, 12.9], [-2.0, 8.47, 14.9], [-3.99, 9.88, 14.9], [-3.99, 5.64, 16.89], [-2.0, 7.06, 16.89], [-2.0, 8.47, 18.89], [-3.99, 9.88, 18.89], [-4.01, 5.63, 20.85], [-2.01, 7.02, 20.85], [-2.03, 8.47, 22.75], [-4.02, 9.91, 23.09], [-4.51, 5.17, 25.07], [-1.9, 6.8, 24.67], [1.99, 3.24, 7.4], [-3.99, 10.0, 6.76], [-3.99, 11.28, 8.83], [-5.99, 7.05, 8.93], [2.0, 2.83, 10.93], [0.0, 4.25, 10.89], [0.0, 0.0, 12.9], [-5.99, 7.06, 12.9], [2.0, 2.82, 14.9], [0.0, 4.23, 14.9], [0.0, 0.0, 16.89], [-5.99, 7.06, 16.89], [2.0, 2.82, 18.89], [0.0, 4.23, 18.89], [-4.0, 11.25, 20.91], [-6.0, 7.01, 20.84], [1.98, 2.87, 22.69], [0.06, 4.31, 22.89], [-3.85, 8.26, 25.27], [-6.18, 6.99, 24.66], [-2.0, 3.24, 7.4], [-0.0, 4.36, 6.76], [0.0, 5.63, 8.83], [2.0, 7.05, 8.93], [-1.99, 2.83, 10.93], [-3.99, 4.25, 10.89], [0.0, 5.64, 12.9], [-2.0, 1.41, 12.9], [-2.0, 2.82, 14.9], [-3.99, 4.23, 14.9], [0.0, 5.64, 16.89], [2.0, 7.06, 16.89], [-2.0, 2.82, 18.89], [-3.99, 4.23, 18.89], [0.03, 5.68, 20.86], [-1.97, 1.43, 20.93], [-1.94, 2.93, 22.86], [-4.03, 4.21, 22.84], [0.69, 5.07, 25.16], [-2.02, 1.77, 25.03], [3.77, 5.4, 38.04], [-5.21, 5.4, 37.65], [-2.21, 9.64, 35.23], [0.78, 1.17, 35.45], [3.77, 5.4, 32.63], [-5.21, 5.4, 32.63], [-2.17, 9.64, 30.13], [0.62, 0.92, 29.17], [3.82, 5.48, 26.11], [-5.24, 5.27, 27.59], [-0.22, 8.23, 38.04], [-1.22, 2.58, 37.65], [1.78, 6.81, 35.23], [-3.21, 3.99, 35.45], [-0.22, 8.23, 32.63], [-1.22, 2.58, 32.63], [1.74, 6.83, 30.12], [-3.24, 3.94, 29.52], [-0.29, 8.18, 26.65], [-1.29, 2.45, 27.62], [1.78, 2.58, 38.04], [-3.21, 8.23, 37.65], [-4.21, 6.81, 35.23], [2.77, 3.99, 35.45], [1.78, 2.58, 32.63], [-3.21, 8.23, 32.63], [-4.27, 6.83, 30.0], [2.82, 4.11, 29.66], [1.8, 2.73, 27.12], [-3.21, 8.48, 27.72], [-2.21, 5.4, 38.04], [0.78, 5.4, 37.65], [-0.22, 3.99, 35.23], [-1.22, 6.82, 35.45], [-2.21, 5.4, 32.63], [0.78, 5.4, 32.63], [-0.22, 3.92, 30.03], [-1.21, 6.86, 29.47], [-2.2, 5.35, 27.08], [0.84, 5.45, 27.71]], "relaxed_positions_A": [[-2.0, 8.88, 7.4], [-3.99, 4.36, 6.76], [-3.99, 5.63, 8.83], [-2.0, 7.05, 8.93], [-1.99, 8.48, 10.93], [-3.99, 9.9, 10.89], [-3.99, 5.64, 12.9], [-2.0, 7.06, 12.9], [-2.0, 8.47, 14.9], [-3.99, 9.88, 14.9], [-3.99, 5.64, 16.89], [-2.0, 7.06, 16.89], [-2.0, 8.47, 18.89], [-3.99, 9.88, 18.89], [-4.01, 5.63, 20.88], [-2.02, 7.02, 20.84], [-2.03, 8.47, 22.76], [-4.03, 9.89, 23.07], [-4.56, 5.16, 25.1], [-1.88, 6.76, 24.65], [1.99, 3.24, 7.4], [-3.99, 10.0, 6.76], [-3.99, 11.28, 8.83], [-5.99, 7.05, 8.93], [2.0, 2.83, 10.93], [0.0, 4.25, 10.89], [0.0, 0.0, 12.9], [-5.99, 7.06, 12.9], [2.0, 2.82, 14.9], [0.0, 4.23, 14.9], [0.0, 0.0, 16.89], [-5.99, 7.06, 16.89], [2.0, 2.82, 18.89], [0.0, 4.23, 18.89], [-4.01, 11.23, 20.95], [-6.01, 7.01, 20.82], [1.98, 2.86, 22.7], [0.05, 4.3, 22.89], [-3.78, 8.18, 25.34], [-6.16, 7.0, 24.66], [-2.0, 3.24, 7.4], [-0.0, 4.36, 6.76], [0.0, 5.63, 8.83], [2.0, 7.05, 8.93], [-1.99, 2.83, 10.93], [-3.99, 4.25, 10.89], [0.0, 5.64, 12.9], [-2.0, 1.41, 12.9], [-2.0, 2.82, 14.9], [-3.99, 4.23, 14.9], [0.0, 5.64, 16.89], [2.0, 7.06, 16.89], [-2.0, 2.82, 18.89], [-3.99, 4.23, 18.89], [0.03, 5.68, 20.88], [-1.96, 1.43, 20.92], [-1.96, 2.91, 22.89], [-4.04, 4.21, 22.85], [0.81, 5.01, 25.16], [-2.03, 1.8, 25.07], [3.78, 5.45, 38.01], [-5.2, 5.45, 37.63], [-2.21, 9.68, 35.21], [0.79, 1.22, 35.43], [3.78, 5.45, 32.6], [-5.2, 5.45, 32.6], [-2.16, 9.65, 30.15], [0.6, 0.91, 29.16], [3.83, 5.45, 26.12], [-5.27, 5.24, 27.62], [-0.21, 8.27, 38.01], [-1.21, 2.63, 37.63], [1.78, 6.86, 35.21], [-3.2, 4.04, 35.43], [-0.21, 8.27, 32.6], [-1.21, 2.63, 32.6], [1.75, 6.86, 30.1], [-3.25, 3.93, 29.49], [-0.32, 8.2, 26.66], [-1.27, 2.52, 27.62], [1.78, 2.63, 38.01], [-3.2, 8.27, 37.63], [-4.2, 6.86, 35.21], [2.78, 4.04, 35.43], [1.79, 2.63, 32.6], [-3.2, 8.27, 32.6], [-4.26, 6.85, 29.99], [2.83, 4.15, 29.65], [1.83, 2.7, 27.13], [-3.2, 8.53, 27.77], [-2.21, 5.45, 38.01], [0.79, 5.45, 37.63], [-0.21, 4.04, 35.21], [-1.21, 6.86, 35.43], [-2.2, 5.45, 32.6], [0.79, 5.45, 32.6], [-0.21, 3.97, 30.01], [-1.19, 6.89, 29.45], [-2.26, 5.39, 27.09], [0.83, 5.44, 27.68]], "largest_force_eV_per_A": 0.017}, "notes_on_the_results": {"warnings": ["The joined cell has rearranged, moving an atom of Zn in ZnSe by 3.1 Å, and another search could end elsewhere.", "In the joined cell, through much of the slab of YAg, some distances between neighbours have changed by about 0.4 Å beyond any strain, so it may no longer have the structure that is named."]}, "run_times": ["structure search with the learned potential PET-MAD and D3 (100 atoms): 149 s on 16 vCPUs (AMD EPYC).", "r²SCAN+rVV10 potentials and edges of a bulk crystal in our DFT code (2 atoms): 5 s on 16 vCPUs (Intel Xeon).", "HSE06 band edges of a bulk crystal in our DFT code (2 atoms): 6 s on 16 vCPUs (AMD EPYC).", "r²SCAN+rVV10 relaxation of a slab in our DFT code, 3 runs (40 to 100 atoms): 19 to 140 s each on 16 vCPUs (AMD EPYC, Intel Xeon).", "r²SCAN+rVV10 single point of a slab in our DFT code, 3 runs (40 to 100 atoms): 55 to 394 s each on 16 vCPUs (AMD EPYC, Intel Xeon)."]}